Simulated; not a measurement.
{"reaction": "MoO2Cl2 + HCOOH → MoO2(HCOO)Cl + HCl", "what": "Protolysis in the gas: the HCOO of HCOOH takes the place of Cl on Mo, and that leaves with its H.", "abbreviations": {"HCOO": "formate"}, "about": "One reaction of two uncharged molecules in the gas. The first is a precursor for atomic layer or chemical vapour deposition, a fragment of one or the product of its earlier exchanges, and the other a co-reactant, etchant, by-product or radical that it may meet. Such reactions run where doses overlap, and are only analogues of those on a surface. The reaction was listed by rule, so the same pair may react faster in another way, and its molecules may never have been made. Each is taken as a monomer, though some, such as BH3 and many of Al's, dimerise. Formulas show which atoms are joined, and no multiple bonds.", "method": {"program": "PySCF 2.15.1, in Gaussian basis sets with density fitting. Elements beyond Kr have scalar-relativistic core potentials, and lighter ones no relativity.", "search": "The learned potential OrbMol-v2 searched each molecule's shapes, conformers and spins. It sought the path from random guesses with the bonds half made, and by drawing the free molecules together, and followed each saddle down on both sides. Isomers of one complex are taken to interconvert freely.", "structures": "The lowest few forms of each molecule and the lowest path's saddles were relaxed in ωB97X-D3(BJ), in def2-TZVP with def2-SVP on C and H. So were that path's intermediates, and the reactants' complex and the deepest one where the potential binds them by over 34 kJ/mol, in one whole spin. That functional also gave the harmonic vibrations (by finite differences), the dipoles, the Mayer bond orders and the Hirshfeld charges, whose free atoms are spherical, spin-restricted Hartree–Fock ones.", "energies": "Single points on those structures in def2-TZVPD, with no counterpoise correction. ωB97M-V is the main method, and each molecule has the spin that is lowest in it. Open shells are unrestricted, and so is a singlet saddle, pair's complex or molecule with a partly filled d shell, where ωB97X-D3(BJ) finds that lower. Those states were tested for stability only in that functional, from which the others start. The d⁰ molecules of Cr, Ru and Os were tested too, unless a doubt says otherwise, but are taken as open shells only where all four functionals prefer that by 8 kJ/mol or more, since exact exchange favours it. Other singlet molecules are restricted and untested. r²SCAN has no exact exchange, and usually puts barriers too low. Spin–orbit coupling is left out, but for the levels of free O, OH and halogen atoms, which are from separate first-order PBE0 runs in our DFT code.", "CCSD(T)": "On restricted Hartree–Fock orbitals with a frozen core, in def2-TZVPP, plus MP2's change on going to def2-QZVPP. It isn't extrapolated to a complete basis. Transition metals' outer s and p shells, and the d shells of Ga to Br and In to I, are correlated in these valence bases with no counterpoise correction, which overbinds their saddles and complexes (by up to 26 kJ/mol, or 39%, in a few tests in MP2).", "thermal_terms": "Ideal gases at 1 bar, of rigid rotors with unscaled harmonic vibrations, each in one conformer. The entropy of modes under about 100 cm⁻¹ is damped by Grimme's formula. All the methods share these terms.", "rates": "Transition-state theory from the free reactants over each saddle, with Eckart's tunnelling. That is in series with their meeting, as hard spheres 5 Å across, and with the products' parting, by detailed balance with such a meeting (or for a single product, with its falling apart at kT/h). They're forward rates, in the limit of high pressure, with any complex in a steady state. An error of 10 kJ/mol changes one eightfold at 300 °C. The shared entropies' error can be tenfold too, and isn't in the spread."}, "known_errors": ["Against measurements on small molecules, ωB97M-V missed three of our five marks. Its reaction enthalpies are off by 7 kJ/mol on average (8%) in 27 cases with no transition metal, which passed, and by 20 (24%) in 14 with one, which missed. Its 16 rates of abstraction are off threefold on average, which passed. Its 12 other rates are off twentyfold, and their changes between like cases by 106%, which missed. The worst are its only two of transition metals: Ti(NMe2)4 with NH3 is ten million times too slow, for no known reason, and Fe(CO)4 with H2, which changes spin, 20,000 times too fast. Its 20 activation energies are off by 7 kJ/mol (42%), which missed. In that order CCSD(T), which lacks that Ti case, is off by 6%, 16%, elevenfold, eightfold and 21%. Four more cases have no calculated rate. Nearly all the rates are of silanes and germanes, and none is of Mo, W, Ru, Rh or Ir, nor of an exchange between centres, a silylation, an addition to an oxo or a transfer of O.", "In 47 random cases with a rate, most of them small, a separate search from other random starts gave one over ten times higher in 1 (2%), by 300,000 times, and over ten times lower in 2.", "DFT refines only the potential's lowest saddle for a stage, unless that fails. "], "molecules": {"MoO2Cl2": {"spin": "singlet", "reacting_bonds": ["Mo–Cl 2.24 Å, order 1.00"], "charges_e": ["Mo +0.89"], "dipole_D": 1.02, "symmetry_number": 2}, "HCOOH": {"spin": "singlet", "reacting_bonds": ["H–O 0.97 Å, order 0.95"], "dipole_D": 1.52, "symmetry_number": 1}, "MoO2(HCOO)Cl": {"spin": "singlet", "reacting_bonds": ["Mo–O 2.15 Å, order 0.48; summed over that group's 2 donor atoms, 0.97"], "charges_e": ["Mo +0.94"], "dipole_D": 3.5, "symmetry_number": 1}, "HCl": {"spin": "singlet", "reacting_bonds": ["H–Cl 1.28 Å, order 0.99"], "dipole_D": 1.26, "symmetry_number": 1}}, "reaction_enthalpy_at_298_K_kJ_mol": {"ωB97M-V": 18.5, "PW6B95-D3(BJ)": 25.6, "PBE0-D3(BJ)": 29.0, "r²SCAN-D4": 22.1, "CCSD(T)": 14.2, "range": "14.8 kJ/mol, 68% of their mean size", "signs": "agree"}, "of_which_zero_point_kJ_mol": -11.0, "reaction_entropy_at_298_K_J_mol_K": -25.0, "ωB97M-V_reaction_free_energy_at_1_bar_kJ_mol": {"100 °C": 28.0, "200 °C": 30.6, "300 °C": 33.1, "400 °C": 35.5}, "paths": [{"whole_spin": "singlet", "tries": 192, "path": "The lowest found. A lower one may exist.", "stages": [{"saddle_between": "the reactants' complex and the products' complex, by descents in DFT", "imaginary_mode_cm-1": "85i", "enthalpy_over_the_free_reactants_at_298_K_kJ_mol": {"ωB97M-V": 22.8, "PW6B95-D3(BJ)": 27.7, "PBE0-D3(BJ)": 22.3, "r²SCAN-D4": 16.2, "CCSD(T)": 22.8, "range": "11.5 kJ/mol, 51% of their mean size", "signs": "agree"}, "of_which_zero_point_kJ_mol": -6.6, "entropy_at_298_K_J_mol_K": -170.8, "parting": ["Mo–Cl 2.81 Å, order 0.40", "H–O 1.50 Å, order 0.18"], "forming": ["Mo–O 1.97 Å, order 0.55; summed over that group's 2 donor atoms, 0.57", "H–Cl 1.37 Å, order 0.77"], "charge_on_the_first_reactants_atoms_e": 0.04, "structure_Å": "Mo 0.00 0.00 0.00; Cl -2.67 -0.57 0.69; Cl -0.75 2.05 0.63; O 1.46 0.43 -0.66; O 0.40 -0.92 1.31; O -0.58 -1.14 -1.50; C -1.21 -2.27 -1.69; H -0.98 -2.73 -2.67; O -1.99 -2.80 -0.91; H -2.46 -1.77 0.07"}], "lowest_complexes_found": [{"what": "the reactants' complex", "enthalpy_over_the_free_reactants_at_298_K_kJ_mol": {"signs": "agree"}, "entropy_at_298_K_J_mol_K": -161.7, "parting": ["Mo–Cl 2.28 Å, order 1.02", "H–O 0.99 Å, order 0.91"], "forming": ["Mo–O 2.34 Å, order 0.27", "H–Cl 4.39 Å, order 0.00"], "charge_on_the_first_reactants_atoms_e": -0.14}]}], "rates": {"°C": [100, 200, 300, 400], "log10_rate_constant_cm3_per_molecule_and_s": {"ωB97M-V": [-18.6, -17.7, -17.2, -16.7], "PW6B95-D3(BJ)": [-19.3, -18.3, -17.6, -17.1], "PBE0-D3(BJ)": [-18.5, -17.7, -17.1, -16.7], "r²SCAN-D4": [-17.6, -17.0, -16.6, -16.2], "CCSD(T)": [-18.6, -17.7, -17.2, -16.7], "range": [1.7, 1.3, 1.0, 0.9]}, "ωB97M-V_log10_chance_per_collision": [-9.1, -8.4, -7.8, -7.4], "ωB97M-V_limited_at_300_°C_by": "a saddle", "ωB97M-V_tunnelling_factor_at_the_highest_saddle": [1.0, 1.0, 1.0, 1.0]}, "run_times": ["search over shapes, conformers and spins, with the learned potential OrbMol-v2, 4 runs (2 to 8 atoms): 10 to 31 s each on 4 vCPUs (AMD EPYC).", "ωB97X-D3(BJ) relaxations and vibrations, and single points in four functionals, in PySCF, 2 runs (5 to 8 atoms): 182 to 622 s each on 8 vCPUs (AMD EPYC, Intel Xeon).", "ωB97X-D3(BJ) relaxations and vibrations, and single points in four functionals, in PySCF, 2 runs (2 to 5 atoms): 8 to 63 s each on 4 vCPUs (AMD EPYC).", "search for a reaction's path, with the learned potential OrbMol-v2, 2 runs (10 atoms): 244 to 302 s each on 16 vCPUs (AMD EPYC, Intel Xeon).", "ωB97X-D3(BJ) saddle search and vibrations, and single points in four functionals, in PySCF (10 atoms): 3,466 s on 8 vCPUs (AMD EPYC).", "ωB97X-D3(BJ) relaxation of a complex, its vibrations, and single points in four functionals, in PySCF (10 atoms): 984 s on 8 vCPUs (AMD EPYC).", "CCSD(T) in a triple-zeta basis, and MP2 in that and a quadruple-zeta one, in PySCF, 2 runs (8 to 10 atoms): 893 to 1,748 s each on 16 vCPUs (AMD EPYC).", "CCSD(T) in a triple-zeta basis, and MP2 in that and a quadruple-zeta one, in PySCF (5 atoms): 304 s on 8 vCPUs (AMD EPYC).", "CCSD(T) in a triple-zeta basis, and MP2 in that and a quadruple-zeta one, in PySCF, 2 runs (2 to 5 atoms): 4 to 26 s each on 4 vCPUs (AMD EPYC)."]}